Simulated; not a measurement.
{"formula": "Cs2EuI2Cl2", "space_group": "I4/mmm", "property": "effective masses", "method": {"name": "r²SCAN+rVV10 without spin–orbit coupling or phonons, as the bare bands' conductivity masses, averaged over each edge's carriers at 300 K", "program": "The DFT code and BoltzTraP2 26.3.1", "known_error": "We have no test on magnets or on bands as narrow as its holes', whose masses depend strongly on the functional, and whose real carriers often hop as small polarons."}, "notes": ["A carrier's mass is the harmonic mean over directions.", "The distance to the next band is the least at one k-point, among the states within 0.1 eV of the edge.", "A density-of-states mass is that of one band with both spins which would hold as many carriers.", "Spin–orbit coupling on its heavy atoms can change the masses markedly.", "Spin–orbit coupling splits a degenerate valence top, and can make the holes' density-of-states mass lighter.", "The moments are held in their order, which a real crystal may have lost at 300 K. Another order, even of nearly the same energy, can halve or double a heavy mass.", "Values are capped at 50 mₑ. A heavier mass is only rough, and the interpolation's noise can make it far too light.", "r²SCAN+rVV10 puts europium's filled 4f states too high, so the holes here may be theirs where a real crystal's aren't.", "The remaining notes are on the crystal's structure and ground state.", "r²SCAN can make the volume of a compound of divalent Eu 5% too small.", "r²SCAN puts europium's filled 4f states too high, so the real gap may be much wider than r²SCAN's.", "With spin–orbit coupling a gap in r²SCAN+rVV10 is usually too narrow, so it needn't be nearer the real one than the gap without.", "r²SCAN+rVV10 can choose the wrong magnetic order, or give one to a crystal that really has none."], "caution": "Some of these results are doubtful; see the notes after them.", "values": {"electron_mass_mₑ": 0.66, "electron_masses_by_direction_mₑ": {"in the ab plane": 0.44, "along c": "over 50"}, "electron_density_of_states_mass_mₑ": 0.9, "effective_density_of_conduction_states_at_300_K_per_cm3": 2.1e+19, "conduction_bottom_at": "Γ", "distance_to_the_next_conduction_band_of_its_spin_eV": 0.2, "distance_to_the_conduction_bottom_of_the_other_spin_eV": 0.34, "hole_mass_mₑ": 14, "hole_masses_by_direction_mₑ": {"in the ab plane": 9.7, "along c": "over 50"}, "hole_density_of_states_mass_mₑ": 10, "effective_density_of_valence_states_at_300_K_per_cm3": 8.1e+20, "valence_top_at": "Γ", "distance_to_the_next_valence_band_of_its_spin_eV": 0.0, "distance_to_the_valence_top_of_the_other_spin_eV": "over 3"}, "structure": {"cell": {"a": 5.589, "c": 19.017}, "sites": [["Cs", "4e", 0, 0, 0.3686], ["Eu", "2a", 0, 0, 0], ["I", "4e", 0, 0, 0.1688], ["Cl", "4c", 0, 0.5, 0]], "relaxed_in": "r²SCAN+rVV10", "starting_structure": "a guess, made by putting other elements into another crystal's structure, and relaxing or resizing it with learned potentials"}, "ground_state": {"method": "r²SCAN+rVV10", "program": "dft", "energy_above_hull_meV_per_atom": 19, "magnetic_order": "ferromagnetic", "kind_of_order_is_decided_in_this_method": false}, "notes_on_the_results": {"notes": ["Electrons, whose edge lies at Γ: 0.44 mₑ in the ab plane and 350 along c, with a harmonic mean of 0.66. Their density-of-states mass, that of one band with both spins which would hold as many carriers as all their valleys do, is 0.90 mₑ. At the edge's own wavevector, the next band of its spin lies 0.26 eV higher. Among the states within 0.1 eV of the edge, that vertical distance falls to about 0.20 eV. The other spin's edge lies about 0.34 eV higher.", "Holes, whose edge lies at Γ: 9.69 mₑ in the ab plane and 1700 along c, with a harmonic mean of 14.5. Their density-of-states mass, that of one band with both spins which would hold as many carriers as all their valleys do, is 10.2 mₑ. Two bands of one spin meet at the edge, to within 5 meV. The other spin's edge lies about 3.29 eV lower.", "The gap of these bands, 1.25 eV, is well under HSE06's, 3.39, so their edges may be other states than the real ones, or have other shapes.", "The remaining notes are on the crystal's structure and ground state.", "The magnetic order is undecided, since the lowest states are too close to rank with confidence."]}, "run_times": {"this_property": ["r²SCAN+rVV10 single point with band energies, 5 runs (7 atoms, 288 k-points, spin-polarised): from 14 s (bands at 30 k-points) to 30 s (bands at 320 k-points) on 16 vCPUs, summing to 1.8 min.", "BoltzTraP2, band interpolation and Boltzmann transport (7 atoms, 12 bands, 202 irreducible k-points): 6 s on 4 vCPUs (AMD EPYC).", "Together these used 29 vCPU-minutes."]}}